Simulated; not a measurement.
{"formula": "Ca3Lu4O9", "space_group": "R3", "property": "surface energy and band edges", "of": {"face": "(0 0 0 1)", "terminations": ["Ca, with 3 O at 0.90 Å beneath it as cut", "Lu, with 3 O at 1.30 Å beneath it as cut"]}, "method": {"name": "r²SCAN on a slab", "program": "dft"}, "notes": ["The cut breaks 10.6 Ca–O (2.68 Å) and 10.6 Lu–O (2.32 Å) bonds per nm², for the two new faces together.", "The slab's two sides differ, so its energy and stress are their means, and any pair of numbers is in the order of the terminations.", "The slab is bare and stoichiometric. A learned potential (PET-OMat) chose its cut.", "The remaining notes are on the crystal's structure and ground state.", "The gap in r²SCAN is typically 20 to 30% too narrow, by our tests."], "caution": "Some of these results are doubtful; see the notes after them.", "structure": {"cell": {"a": 5.705, "c": 24.493}, "sites": [["Ca", "3a", 0, 0, 0], ["Ca", "3a", 0, 0, 0.1749], ["Ca", "3a", 0, 0, 0.5614], ["Lu", "3a", 0, 0, 0.3054], ["Lu", "3a", 0, 0, 0.4308], ["Lu", "3a", 0, 0, 0.7431], ["Lu", "3a", 0, 0, 0.8702], ["O", "9b", 0.0246, 0.7167, 0.3701], ["O", "9b", 0.0585, 0.3444, 0.4793], ["O", "9b", 0.0575, 0.7159, 0.919]], "relaxed_in": "r²SCAN", "starting_structure": "a guess, made by putting other elements into another crystal's structure, and relaxing or resizing it with learned potentials", "slab": {"atoms": 48, "thickness_A": 24.5, "surface_cell": {"a": 5.71, "b": 5.71, "gamma": 120.0}}}, "values": {"mean_surface_energy_J_per_m2": null, "ionisation_energy_eV": null, "electron_affinity_eV": null}, "ground_state": {"method": "r²SCAN", "program": "dft", "energy_above_hull_meV_per_atom": 96, "magnetic_order": "none"}, "notes_on_the_results": {"notes": ["As cut, the slab has an electric field inside, from a polar cut or from charge that passes between its sides, and it wasn't relaxed. Another termination of this face needn't have one. Such a field tilts a slab's levels, and makes its energy depend on its thickness. So its figures are unreliable, and none is given as a value."], "on_the_method": {"known_error": "None applies, since it gives no value."}}, "run_times": {"this_property": ["The learned potential PET-OMat, first guess at the structure, which DFT may not use (16 atoms): 6 s on 4 vCPUs (AMD EPYC).", "The learned potential PET-OMat, screening and relaxations of candidate slabs, 6 runs (at most 128 atoms): from 92 s (1 face) to 7.6 min (15 faces) on 16 vCPUs, summing to 22 min.", "r²SCAN single point, 26 runs: from 26 s (32 atoms, 36 k-points) to 15 min (80 atoms, 70 k-points, cell with vacuum) on 16 vCPUs, summing to 2.3 h.", "r²SCAN single point, 6 runs (16 atoms): from 31 s (48 k-points) to 62 s (72 k-points) on 4 vCPUs (Intel Xeon), summing to 4.3 min.", "r²SCAN single point (192 atoms, 20 k-points, cell with vacuum): 37 min on 32 vCPUs (Intel Xeon).", "r²SCAN single point with band energies, 2 runs (16 atoms, bands at 1 k-point): 12 s (32 k-points) and 16 s (25 k-points) on 4 vCPUs (Intel Xeon).", "HSE06 single point with band energies (16 atoms, 25 k-points, bands at 1 k-point): 28 s on 16 vCPUs (Intel Xeon).", "Together these used 62 vCPU-hours.", "These runs were for 10 cuts of its faces together."]}}